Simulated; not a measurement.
{"series": "The ideal strength of bcc crystals in shear on (1 2 3) along [-1 -1 1]", "what_changes": "the crystal", "about": "These values are gathered from the members' own records, and the series may have further members that aren't given here. A pair of members is compared in the methods that have both. The methods disagree on it if two put it in opposite orders, each by more than any stated margin, and it's otherwise too close to tell if one is within that margin. Signs are counted likewise. A percentage is null where the mean size is within the margin. Agreement between methods doesn't show that they're right.", "quantities": [{"quantity": "the peak stress, in GPa", "methods_and_checks": ["The ideal strength is the first peak of the true stress against the engineering strain, along a path that keeps the cell's periodicity and the symmetry that the load leaves. It is an upper bound for a crystal with no defects, and real ones usually fail far below it. Each functional followed its own path in VASP 6.6.1 (a patched build). On the cases calculated so far, the main method missed its check against published measurements, most of them taken from abstracts or at second hand: a crystal's lowest limit in shear differed from the stress at an indenter's first pop-in by 38% (1.9 GPa) at the median of 22 crystals, and was the higher in 12, and the order was right in 83% of the pairs whose measurements differ by over 30%."], "members": [{"member": "bcc Fe", "note": "The functionals can differ widely in Fe. In tension along [1 0 0], PBEsol's peak is over 80% higher than r²SCAN's and RPBE's.", "PBEsol": 8.92, "r2SCAN": 4.63, "RPBE": 5.4}, {"member": "bcc Nb", "note": "In r²SCAN the structure changes abruptly, or the stress dips, just past 1.4% strain and 0.24 GPa, so its highest stress may be another form's.", "r2SCAN": 6.19, "PBEsol": 7.09, "RPBE": 6.05}, {"member": "bcc Mo", "r2SCAN": 16.4, "PBEsol": 16.3, "RPBE": 14.8}, {"member": "bcc Ta", "note": "In r²SCAN the path becomes unstable at about 16.7% strain and 6.12 GPa, which is 97% of its highest stress, by a soft phonon at q = (0.25, 0.25, 0.25). Beyond that the crystal would leave this path. It may fail there, or turn into a less symmetric form that carries more, which wasn't followed.", "r2SCAN": 6.34, "PBEsol": 7.1, "RPBE": 6.1}, {"member": "bcc W", "r2SCAN": 18.9, "PBEsol": 18.3, "RPBE": 16.7}], "agreement": {"margin": 0.2, "all methods": {"on_each_member's_sign": {"agree": 5, "disagree": 0}, "on_each_pair's_order": {"agree": 7, "disagree": 2, "too_close_to_tell": 1}}, "r2SCAN against PBEsol": {"on_each_member's_sign": {"agree": 5, "disagree": 0}, "on_each_pair's_order": {"agree": 7, "disagree": 2, "too_close_to_tell": 1}, "mean_difference": -1.05, "mean_absolute_difference_as_percent_of_the_mean_size": 11.5, "mean_absolute_difference_in_changes_between_members_as_percent_of_their_mean_size": 34.1}, "RPBE against PBEsol": {"on_each_member's_sign": {"agree": 5, "disagree": 0}, "on_each_pair's_order": {"agree": 7, "disagree": 2, "too_close_to_tell": 1}, "mean_difference": -1.73, "mean_absolute_difference_as_percent_of_the_mean_size": 15.0, "mean_absolute_difference_in_changes_between_members_as_percent_of_their_mean_size": 17.7}}}, {"quantity": "the strain at the peak, in per cent", "methods_and_checks": ["The ideal strength is the first peak of the true stress against the engineering strain, along a path that keeps the cell's periodicity and the symmetry that the load leaves. It is an upper bound for a crystal with no defects, and real ones usually fail far below it. Each functional followed its own path in VASP 6.6.1 (a patched build). On the cases calculated so far, the main method missed its check against published measurements, most of them taken from abstracts or at second hand: a crystal's lowest limit in shear differed from the stress at an indenter's first pop-in by 38% (1.9 GPa) at the median of 22 crystals, and was the higher in 12, and the order was right in 83% of the pairs whose measurements differ by over 30%."], "members": [{"member": "bcc Fe", "note": "The functionals can differ widely in Fe. In tension along [1 0 0], PBEsol's peak is over 80% higher than r²SCAN's and RPBE's.", "PBEsol": 18.7, "r2SCAN": 18.8, "RPBE": 14.0}, {"member": "bcc Nb", "note": "In r²SCAN the structure changes abruptly, or the stress dips, just past 1.4% strain and 0.24 GPa, so its highest stress may be another form's.", "r2SCAN": 21.0, "PBEsol": 21.0, "RPBE": 21.0}, {"member": "bcc Mo", "r2SCAN": 17.5, "PBEsol": 17.5, "RPBE": 17.5}, {"member": "bcc Ta", "note": "In r²SCAN the path becomes unstable at about 16.7% strain and 6.12 GPa, which is 97% of its highest stress, by a soft phonon at q = (0.25, 0.25, 0.25). Beyond that the crystal would leave this path. It may fail there, or turn into a less symmetric form that carries more, which wasn't followed.", "r2SCAN": 19.8, "PBEsol": 21.0, "RPBE": 20.0}, {"member": "bcc W", "r2SCAN": 17.5, "PBEsol": 17.5, "RPBE": 17.5}], "agreement": {"margin": 2.0, "all methods": {"on_each_member's_sign": {"agree": 5, "disagree": 0}, "on_each_pair's_order": {"agree": 5, "disagree": 0, "too_close_to_tell": 5}}, "r2SCAN against PBEsol": {"on_each_member's_sign": {"agree": 5, "disagree": 0}, "on_each_pair's_order": {"agree": 5, "disagree": 0, "too_close_to_tell": 5}, "mean_difference": -0.22, "mean_absolute_difference_as_percent_of_the_mean_size": 1.4, "mean_absolute_difference_in_changes_between_members_as_percent_of_their_mean_size": 24.8}, "RPBE against PBEsol": {"on_each_member's_sign": {"agree": 5, "disagree": 0}, "on_each_pair's_order": {"agree": 6, "disagree": 0, "too_close_to_tell": 4}, "mean_difference": -1.14, "mean_absolute_difference_as_percent_of_the_mean_size": 6.0, "mean_absolute_difference_in_changes_between_members_as_percent_of_their_mean_size": 99.0}}}]}